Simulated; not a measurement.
{"reaction": "MoCp2Cl2 + CH3OH → Mo(CH3O)CpCl2 + CpH", "what": "Protolysis in the gas: the CH3O of CH3OH takes the place of Cp on Mo, and that leaves with its H.", "abbreviations": {"CpH": "cyclopentadiene, C5H6", "Cp": "cyclopentadienyl, C5H5"}, "about": "One reaction of two uncharged molecules in the gas. The first is a precursor for atomic layer or chemical vapour deposition, a fragment of one or the product of its earlier exchanges, and the other a co-reactant, etchant, by-product or radical that it may meet. Such reactions run where doses overlap, and are only analogues of those on a surface. The reaction was listed by rule, so the same pair may react faster in another way, and its molecules may never have been made. Each is taken as a monomer, though some, such as BH3 and many of Al's, dimerise. Formulas show which atoms are joined, and no multiple bonds.", "method": {"program": "PySCF 2.15.1, in Gaussian basis sets with density fitting. Elements beyond Kr have scalar-relativistic core potentials, and lighter ones no relativity.", "search": "The learned potential OrbMol-v2 searched each molecule's shapes, conformers and spins. It sought the path from random guesses with the bonds half made, and by drawing the free molecules together, and followed each saddle down on both sides. Isomers of one complex are taken to interconvert freely.", "structures": "The lowest few forms of each molecule and the lowest path's saddles were relaxed in ωB97X-D3(BJ), in def2-TZVP with def2-SVP on C and H. So were that path's intermediates, and the reactants' complex and the deepest one where the potential binds them by over 34 kJ/mol, in one whole spin. That functional also gave the harmonic vibrations (by finite differences), the dipoles, the Mayer bond orders and the Hirshfeld charges, whose free atoms are spherical, spin-restricted Hartree–Fock ones.", "energies": "Single points on those structures in def2-TZVPD, with no counterpoise correction. ωB97M-V is the main method, and each molecule has the spin that is lowest in it. Open shells are unrestricted, and so is a singlet saddle, pair's complex or molecule with a partly filled d shell, where ωB97X-D3(BJ) finds that lower. Those states were tested for stability only in that functional, from which the others start. The d⁰ molecules of Cr, Ru and Os were tested too, unless a doubt says otherwise, but are taken as open shells only where all four functionals prefer that by 8 kJ/mol or more, since exact exchange favours it. Other singlet molecules are restricted and untested. r²SCAN has no exact exchange, and usually puts barriers too low. Spin–orbit coupling is left out, but for the levels of free O, OH and halogen atoms, which are from separate first-order PBE0 runs in our DFT code.", "thermal_terms": "Ideal gases at 1 bar, of rigid rotors with unscaled harmonic vibrations, each in one conformer. The entropy of modes under about 100 cm⁻¹ is damped by Grimme's formula. All the methods share these terms.", "rates": "Transition-state theory from the free reactants over each saddle, with Eckart's tunnelling. That is in series with their meeting, as hard spheres 5 Å across, and with the products' parting, by detailed balance with such a meeting (or for a single product, with its falling apart at kT/h). They're forward rates, in the limit of high pressure, with any complex in a steady state. An error of 10 kJ/mol changes one eightfold at 300 °C. The shared entropies' error can be tenfold too, and isn't in the spread."}, "known_errors": ["Against measurements on small molecules, ωB97M-V missed three of our five marks. Its reaction enthalpies are off by 7 kJ/mol on average (8%) in 27 cases with no transition metal, which passed, and by 20 (24%) in 14 with one, which missed. Its 16 rates of abstraction are off threefold on average, which passed. Its 12 other rates are off twentyfold, and their changes between like cases by 106%, which missed. The worst are its only two of transition metals: Ti(NMe2)4 with NH3 is ten million times too slow, for no known reason, and Fe(CO)4 with H2, which changes spin, 20,000 times too fast. Its 20 activation energies are off by 7 kJ/mol (42%), which missed. In that order CCSD(T), which lacks that Ti case, is off by 6%, 16%, elevenfold, eightfold and 21%. Four more cases have no calculated rate. Nearly all the rates are of silanes and germanes, and none is of Mo, W, Ru, Rh or Ir, nor of an exchange between centres, a silylation, an addition to an oxo or a transfer of O.", "In 47 random cases with a rate, most of them small, a separate search from other random starts gave one over ten times higher in 1 (2%), by 300,000 times, and over ten times lower in 2.", "DFT refines only the potential's lowest saddle for a stage, unless that fails. "], "molecules": {"MoCp2Cl2": {"spin": "singlet", "reacting_bonds": ["Mo–C 2.22 Å, order 0.61; summed over that group's 5 donor atoms, 2.61"], "charges_e": ["Mo +0.50"], "dipole_D": 7.45, "symmetry_number": 1}, "CH3OH": {"spin": "singlet", "reacting_bonds": ["H–O 0.96 Å, order 0.98"], "dipole_D": 1.78, "symmetry_number": 1}, "Mo(CH3O)CpCl2": {"spin": "triplet", "other_spins_over_it_kJ_mol": {"singlet": {"ωB97M-V": 17.6, "PW6B95-D3(BJ)": 13.4, "PBE0-D3(BJ)": 20.6, "r²SCAN-D4": 21.0}}, "reacting_bonds": ["Mo–O 1.86 Å, order 1.02"], "charges_e": ["Mo +0.61"], "dipole_D": 4.75, "symmetry_number": 1}, "CpH": {"spin": "singlet", "reacting_bonds": ["H–C 1.11 Å, order 0.92"], "dipole_D": 0.49, "symmetry_number": 2}}, "reaction_enthalpy_at_298_K_kJ_mol": {"ωB97M-V": 64.2, "PW6B95-D3(BJ)": 77.1, "PBE0-D3(BJ)": 59.9, "r²SCAN-D4": 32.9, "range": "44.2 kJ/mol, 76% of their mean size", "signs": "agree"}, "of_which_zero_point_kJ_mol": -9.2, "ωB97M-V_reaction_free_energy_at_1_bar_kJ_mol": {"100 °C": 48.0, "200 °C": 44.1, "300 °C": 40.4, "400 °C": 36.8}, "paths": [{"whole_spin": "singlet", "tries": 184, "path": "The lowest found. A lower one may exist.", "stages": [{"saddle_between": "the reactants' complex and the products' complex, by descents on the potential, whose saddle is like this one", "imaginary_mode_cm-1": "989i", "enthalpy_over_the_free_reactants_at_298_K_kJ_mol": {"ωB97M-V": 127.6, "PW6B95-D3(BJ)": 129.9, "PBE0-D3(BJ)": 112.7, "r²SCAN-D4": 85.5, "range": "44.4 kJ/mol, 39% of their mean size", "signs": "agree"}, "of_which_zero_point_kJ_mol": -11.1, "entropy_at_298_K_J_mol_K": -176.3, "parting": ["Mo–C 2.47 Å, order 0.53; summed over that group's 5 donor atoms, 0.90", "H–O 1.33 Å, order 0.29"], "forming": ["Mo–O 1.98 Å, order 0.65", "H–C 1.29 Å, order 0.58"], "charge_on_the_first_reactants_atoms_e": 0.02, "spin_on_them": -0.01, "structure_Å": "Mo 0.00 0.00 0.00; C -0.95 -0.60 -1.98; H -0.50 -1.42 -2.54; C -1.88 -0.74 -0.89; H -2.29 -1.67 -0.52; C -2.14 0.57 -0.39; H -2.78 0.81 0.45; C -1.38 1.50 -1.17; H -1.33 2.57 -1.02; C -0.68 0.78 -2.16; H 0.04 1.19 -2.86; C 1.09 1.37 3.22; H 1.59 0.94 4.08; C 1.66 1.60 1.99; H 2.69 1.41 1.70; C 0.63 2.12 1.09; H 0.85 2.64 0.16; C -0.56 2.24 1.83; H -1.49 2.67 1.48; C -0.35 1.64 3.12; H -1.00 1.82 3.98; Cl 0.86 -2.19 -0.11; Cl 2.09 0.54 -1.03; C -0.69 -1.82 2.45; H -1.25 -2.53 1.83; H 0.31 -2.24 2.63; H -1.21 -1.68 3.41; O -0.60 -0.56 1.81; H -0.62 0.48 2.64"}], "lowest_complexes_found": [{"what": "the reactants' complex", "enthalpy_over_the_free_reactants_at_298_K_kJ_mol": {"ωB97M-V": -41.6, "PW6B95-D3(BJ)": -39.9, "PBE0-D3(BJ)": -40.6, "r²SCAN-D4": -40.3, "range": "1.7 kJ/mol, 4% of their mean size", "signs": "agree"}, "entropy_at_298_K_J_mol_K": -154.4, "parting": ["Mo–C 2.25 Å, order 0.54; summed over that group's 5 donor atoms, 2.58", "H–O 0.98 Å, order 0.91"], "forming": ["Mo–O 3.80 Å, order 0.00", "H–C 2.93 Å, order 0.00"], "other_bonds_between_the_two": ["Cl–H 2.21 Å, order 0.13"], "charge_on_the_first_reactants_atoms_e": 0.06}]}, {"whole_spin": "triplet", "tries": 176, "path": "The lowest found. A lower one may exist.", "stages": [{"saddle_between": "the reactants' complex and the products' complex, by descents on the potential, whose saddle is like this one", "imaginary_mode_cm-1": "1220i", "enthalpy_over_the_free_reactants_at_298_K_kJ_mol": {"ωB97M-V": 101.3, "PW6B95-D3(BJ)": 112.0, "PBE0-D3(BJ)": 86.2, "r²SCAN-D4": 58.7, "range": "53.3 kJ/mol, 60% of their mean size", "signs": "agree"}, "of_which_zero_point_kJ_mol": -14.0, "entropy_at_298_K_J_mol_K": -159.4, "parting": ["Mo–C 2.50 Å, order 0.50; summed over that group's 5 donor atoms, 0.85", "H–O 1.28 Å, order 0.34"], "forming": ["Mo–O 2.03 Å, order 0.55", "H–C 1.34 Å, order 0.53"], "charge_on_the_first_reactants_atoms_e": 0.01, "spin_on_them": 1.93, "structure_Å": "Mo 0.00 0.00 0.00; C -1.13 -1.39 -1.43; H -0.53 -2.00 -2.11; C -1.56 -1.77 -0.13; H -1.33 -2.71 0.36; C -2.25 -0.67 0.45; H -2.68 -0.64 1.45; C -2.26 0.38 -0.50; H -2.67 1.38 -0.33; C -1.57 -0.06 -1.66; H -1.38 0.53 -2.56; C -0.02 0.39 2.47; H -0.10 -0.68 2.65; C 1.20 1.06 2.26; H 2.16 0.59 2.05; C 0.93 2.47 2.33; H 1.71 3.23 2.42; C -0.44 2.62 2.81; H -0.94 3.57 3.00; C -1.02 1.38 2.85; H -2.06 1.16 3.11; Cl 1.32 -1.82 0.76; Cl 1.71 0.32 -1.58; C -0.10 2.93 -1.09; H -1.09 2.90 -1.58; H 0.05 3.95 -0.69; H 0.68 2.70 -1.82; O -0.07 2.03 0.00; H 0.52 2.44 1.06"}]}], "rates": {"whole_spin": "triplet", "°C": [100, 200, 300, 400], "log10_rate_constant_cm3_per_molecule_and_s": {"ωB97M-V": [-28.5, -25.5, -23.5, -22.1], "PW6B95-D3(BJ)": [-30.0, -26.7, -24.5, -22.9], "PBE0-D3(BJ)": [-26.4, -23.9, -22.2, -20.9], "r²SCAN-D4": [-22.6, -20.8, -19.6, -18.8], "range": [7.4, 5.9, 4.9, 4.1]}, "ωB97M-V_log10_chance_per_collision": [-19.1, -16.2, -14.2, -12.8], "ωB97M-V_limited_at_300_°C_by": "a saddle", "ωB97M-V_tunnelling_factor_at_the_highest_saddle": [2.8, 1.9, 1.5, 1.4]}, "doubts": ["Some of these results are doubtful; see the notes after them."], "notes_on_the_results": {"doubts": ["The singlet saddle mixes spins (⟨S²⟩ is 0.33 in ωB97M-V, for 0), so one determinant describes it poorly, and nothing was projected out.", "The rate is the triplet path's, which the reactants in their lowest spins can reach only by a change of spin. That crossing wasn't calculated, and can make it far slower.", "The singlet path, which the reactants enter with no crossing, gives a log10 rate constant of -26.8 at 300 °C in ωB97M-V, which is what would remain if they never crossed on the way in."]}, "run_times": ["search over shapes, conformers and spins, with the learned potential OrbMol-v2, 4 runs (6 to 23 atoms): 12 to 329 s each on 4 vCPUs (AMD EPYC).", "ωB97X-D3(BJ) relaxations and vibrations, and single points in four functionals, in PySCF (23 atoms): 3,498 s on 16 vCPUs (Intel Xeon).", "ωB97X-D3(BJ) relaxations and vibrations, and single points in four functionals, in PySCF, 2 runs (6 to 11 atoms): 31 to 154 s each on 4 vCPUs (AMD EPYC).", "ωB97X-D3(BJ) relaxations and vibrations, and single points in four functionals, in PySCF (18 atoms): 6,827 s on 8 vCPUs (AMD EPYC).", "search for a reaction's path, with the learned potential OrbMol-v2, 4 runs (29 atoms): 1,214 to 2,028 s each on 16 vCPUs (AMD EPYC, Intel Xeon).", "ωB97X-D3(BJ) saddle search and vibrations, and single points in four functionals, in PySCF, 2 runs (29 atoms): 5,705 to 10,858 s each on 16 vCPUs (AMD EPYC).", "ωB97X-D3(BJ) relaxation of a complex, its vibrations, and single points in four functionals, in PySCF (29 atoms): 5,444 s on 16 vCPUs (AMD EPYC)."]}